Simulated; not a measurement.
{"formula": "(NO2)RuF6", "space_group": "Cmmm", "property": "orbital make-up of the electronic states", "method": {"name": "r²SCAN+rVV10, with Löwdin's projections of the states", "program": "our DFT code", "known_error": "In our tests on 61 crystals, our DFT code and VASP agreed within 0.05 eV on a centre and 1 point on a share nine times in ten, but another choice of orbitals often changes a share by 10 to 60% of itself, and typically moves a centre by 0.1 eV, or by 0.3 for an early metal's d and 0.7 for a metal's p."}, "notes": ["Our DFT code projects the states on free atoms' orbitals, made orthogonal by Löwdin's method, and our own script averages over energy, so counts and shares are approximate.", "A shell's centre is the mean energy of the middle 80% of its filled states, over all its element's atoms, and its marks are the means around their 10% and 90% points. Its count includes its share of the bonds, so a formally empty shell has one too.", "Energies are from the valence-band top, and states are counted down to −12 eV. A shell may have gaps between its marks, so its centre is a mean and needn't be a level. Weight in a distant band can pull a mark far out, and the centre too.", "The shares of the highest filled and the lowest empty state are means over any states that are degenerate with them. Those within 0.3 eV can differ, since a flatter band nearby can outweigh that state.", "The rest of the states lies in shells that aren't named, such as most elements' outer s, or in no orbital, as between the atoms. Most metals' empty p shells aren't projected on, so their neighbours' counts and shares take in part of that weight.", "The remaining notes are on the crystal's structure and ground state.", "Without a U, the gap in r²SCAN+rVV10 of a compound with moments on an open d shell can be several times too narrow.", "r²SCAN+rVV10 can choose the wrong magnetic order, or give one to a crystal that really has none."], "caution": "Some of these results are doubtful; see the notes after them.", "structure": {"cell": {"a": 6.665, "b": 6.817, "c": 5.479}, "sites": [["Ru", "2a", 0, 0, 0], ["N", "2c", 0.5, 0, 0.5], ["O", "4h", 0.3327, 0, 0.5], ["F", "4g", 0.279, 0, 0], ["F", "8n", 0, 0.1909, 0.2449]], "relaxed_in": "r²SCAN+rVV10", "starting_structure": "a guess, made by putting other elements into another crystal's structure, and relaxing or resizing it with learned potentials"}, "values": {"filled_shells": {"Ru 4d": {"electrons_per_atom": 5.2, "centre_eV": -4.14, "lower_mark_eV": -6.0, "upper_mark_eV": 0.0}, "N 2p": {"electrons_per_atom": 2.2, "centre_eV": -10.84, "lower_mark_eV": -10.9, "upper_mark_eV": -10.6}, "O 2p": {"electrons_per_atom": 3.9, "centre_eV": -7.78, "lower_mark_eV": -11.4, "upper_mark_eV": -5.0}, "F 2p": {"electrons_per_atom": 5.5, "centre_eV": -2.86, "lower_mark_eV": -5.3, "upper_mark_eV": -1.3}}, "shares_within_0.3_eV_of_the_valence_band_top_percent": {"F 2p": 53, "Ru 4d": 44, "the rest": 2}, "shares_within_0.3_eV_of_the_conduction_band_bottom_percent": {"Ru 4d": 66, "F 2p": 31, "O 2p": 1, "the rest": 2}, "shares_of_the_highest_filled_state_percent": {"F 2p": 54, "Ru 4d": 44, "the rest": 2}, "shares_of_the_lowest_empty_state_percent": {"Ru 4d": 67, "F 2p": 31, "the rest": 2}}, "ground_state": {"method": "r²SCAN+rVV10", "program": "our DFT code", "energy_above_hull_meV_per_atom": 0, "magnetic_order": "antiferromagnetic"}, "notes_on_the_results": {"notes": ["What a shell has below the lowest energy that is counted, as in the 2s bands of N, O and F, is left out, so its count can be short. That limit may run through a band here, so the marks and centres of N 2p and O 2p may depend on it.", "The remaining notes are on the crystal's structure and ground state.", "The ground state leaves out spin–orbit coupling, which is strong on Ru, and can change or remove the moments, and with them the order and any gap."]}, "run_times": {"this_property": ["Our DFT code, r²SCAN+rVV10 single point with density of states (20 atoms, 5×5×5 k-mesh, 10×10×10 k-mesh for the density of states, spin-polarised): 40 s on 16 vCPUs (Intel Xeon)."]}}